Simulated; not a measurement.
{"property": "how strain changes a point defect's energies", "host": "hexagonal La2O3", "formula": "La2O3", "defect": "C on a site of La", "symbol": "C_La", "method": "Plane-wave PAW DFT, in a supercell of 120 sites with one k-point away from Γ, Gaussian smearing of 0.01 eV and no symmetry, at 0 K and without vibrations, dispersion or spin–orbit coupling. Each charge starts from its own lowest site, structure and spin, which a search of many sites, rebonded shapes and random moves had found in r²SCAN and HSE06, without strain and with an older build. HSE06 relaxed the atoms to 0.005 eV/Å without strain, and to 0.01 at each strain of the series. DD-r²SCAN and r²SCAN each moved the atoms again, without strain. Each method has its own lattice and elastic constants, and its cutoff's middle is 510 eV in HSE06, 570 eV in DD-r²SCAN and 570 eV in r²SCAN. DD-r²SCAN is a dielectric-dependent global hybrid on r²SCAN, whose 22.5% of exact exchange is the inverse of r²SCAN's optical permittivity. Each relaxed cell was searched for lower electronic states, with an open shell's net spin held. A strained one starts from the unstrained structure and magnetic order, so another form may come lower under strain. Dipoles come from the stress less the perfect supercell's, averaged over the defect's own symmetry. Charged formation energies have Kumagai and Oba's correction, with r²SCAN's static permittivity and its slope in the strain. Their dipoles take the band edge's own slope, in place of the program's estimated offset.", "known_error": "Against measurements, and as a share of their mean size, HSE06 missed the volumes of 12 dopants in Si, Ge, GaAs and diamond by 20% on average, the pressure shifts of 16 levels in Si, Ge, GaAs and InP by 19%, and the traceless dipoles of 6 defects in Si and diamond by 26%, with every clear sign right. Most of those levels' shifts are largely the band's own. No other host was checked, and so no oxide or nitride.", "definitions": "Strain and stress are positive in tension. The conventional cell's a lies along x and its b in the plane of x and y, and tensors are listed as xx, yy, zz, yz, xz and xy. The elastic dipole is minus the formation energy's slope in the strain, with the atoms' chemical potentials fixed. The relaxation volume is that energy's slope in the pressure, where 1 Å³ is 6.24 meV/GPa. It's the crystal's change of volume at a fixed number of sites. An atom's listed neighbours are only its nearest, and may leave out bonds that are over about a tenth longer. A charged defect's values depend on where its electrons go, and have the Fermi level tied to the valence band's top unless they name the conduction band. Where a strain splits either edge, dipoles and slopes take its mean, while the series takes the highest valence state and the lowest conduction one. In this host two valleys of the valence band's top are nearly level, so its slope is a blend of theirs. Under biaxial strain the crystal is a film on the named plane with a free face, and under uniaxial stress a bar along the named direction with free sides, both by linear elasticity. Slopes are for the printed orientation under each equivalent plane or direction. The series takes at each sign the one that lowers the energy most, as if the defect could turn. Each charge is oriented and turned by itself, so the difference of two charges' printed slopes needn't be a level's. The values hold only for the printed form and its copies under the host's symmetry. Any form on an unlike site or along an unlike bond wasn't strained, though it can lie close in energy and have slopes of the other sign.", "notes": ["At the charge -3: The search met a lower arrangement of the same atoms, as another defect or with the host rebuilt, so this one is only metastable.", "By the search it can also take the charge -5, -4, +2, +3 and +4, at which it wasn't strained.", "All the methods share a supercell and k-point that needn't have the host's symmetry. Where an unpaired electron has nearly equal orbitals to choose from, that can pick one or turn the dipole."], "host_crystal": {"space_group": "P-3m1", "a_b_c_Å": {"HSE06": [3.919, 3.919, 6.139], "DD-r²SCAN": [3.923, 3.923, 6.111], "r²SCAN": [3.935, 3.935, 6.127]}, "volume_per_atom_Å3": {"HSE06": 16.33, "DD-r²SCAN": 16.29, "r²SCAN": 16.43}, "bulk_modulus_GPa": {"HSE06": 117, "DD-r²SCAN": 121, "r²SCAN": 116}, "elastic_constants_in_HSE06_GPa": {"C11": 215, "C12": 127, "C13": 83, "C14": 35, "C24": -35, "C33": 138, "C44": 63, "C56": 35, "C66": 44}, "band_gap_eV": {"HSE06": 5.28, "DD-r²SCAN": 6.05, "r²SCAN": 4.23}, "gap_under_pressure_meV_per_GPa": {"HSE06": 5.2, "DD-r²SCAN": 3.0, "r²SCAN": 1.8}, "dipole_to_add_per_unit_charge_for_the_conduction_band_in_HSE06_eV": [3.6, 3.6, -1.3, 0.0, 0.0, 0.0]}, "states": [{"charge": 1, "net_spin_μB": 0, "structure_in_HSE06": {"point_group_within_0.1_Å": "m", "in_words": "One C has 3 O at 1.29 Å, and lies 0.78 Å from a site of La, which in the perfect crystal has 7 neighbours at a mean 2.53 Å. The host's other largest moves are O by 1.15 Å, O by 1.00 Å, O by 0.98 Å and O by 0.98 Å.", "nearest_atoms_Å": ["C 0.00 0.00 0.00", "O 1.12 0.65 -0.01", "O 0.00 -1.29 -0.02", "O -1.12 0.65 -0.01", "O 0.00 -0.01 -2.81"]}, "Bader_charges_and_volumes_in_HSE06": "C +2.33 e and 3.2 Å³; the perfect host's La +2.13 e and 18.6 Å³; the perfect host's O -1.42 e and 14.8 Å³", "elastic_dipole_eV": {"HSE06": [-2.6, -3.0, 7.8, -0.3, 0.0, 0.0], "DD-r²SCAN": [-6.0, -6.0, 6.9, 0.0, 0.0, 0.0], "r²SCAN": [-6.2, -6.2, 7.3, 0.0, 0.0, 0.0]}, "relaxation_volume_Å3": {"HSE06": 5.1, "DD-r²SCAN": 2.9, "r²SCAN": 3.3}, "relaxation_volume_with_the_Fermi_level_at_the_conduction_band_Å3": {"HSE06": 5.9, "DD-r²SCAN": 3.4, "r²SCAN": 3.6}, "slopes_of_the_formation_energy": {"meV_per_%_of_biaxial_strain": {"(0 0 1)": {"HSE06": 151, "DD-r²SCAN": 207, "r²SCAN": 217}}, "meV_per_%_of_strain_under_uniaxial_stress": {"[1 0 0]": {"HSE06": 19, "DD-r²SCAN": 40, "r²SCAN": 41}, "[1 1 0], [0 1 0]": {"HSE06": 29, "DD-r²SCAN": 40, "r²SCAN": 41}}}}, {"charge": -3, "net_spin_μB": 2, "structure_in_HSE06": {"point_group_within_0.04_Å": "1", "in_words": "One C has 1 O at 1.26 Å, 1 La at 2.59 Å and 4 La at 2.75 to 2.84 Å, and lies 0.25 Å from a site of O, which in the perfect crystal has 6 neighbours at a mean 2.73 Å. One O lies between the sites, with 1 C at 1.26 Å and 2 La at 2.62 to 2.67 Å. A site of La, which in the perfect crystal has 7 neighbours at a mean 2.53 Å, is empty, with 1 O at 1.84 Å, 2 O at 2.49 to 2.61 Å, 1 O at 2.77 Å, 1 C at 2.96 Å, 2 O at 3.05 to 3.06 Å and 1 O at 3.36 Å from its middle. The host's other largest moves are O by 0.91 Å, O by 0.45 Å, O by 0.37 Å and O by 0.35 Å. The largest moments, in μB, are 0.80 on C, 0.45 on O, 0.14 on La and 0.12 on La.", "nearest_atoms_Å": ["O -0.30 -0.17 -0.11", "C 0.18 -1.15 -0.76", "O 0.11 3.69 1.65", "La 0.14 -3.28 -2.23", "La -1.90 0.20 -2.15", "O 2.25 0.05 1.68", "La -1.86 -2.03 1.00", "O -2.16 0.05 1.82", "La 2.13 0.20 -2.15", "La 2.10 -2.10 0.99", "O 2.35 2.57 -0.78", "O -2.13 2.62 -0.75", "O 0.10 1.28 4.24", "O 0.13 -1.26 5.67"]}, "Bader_charges_and_volumes_in_HSE06": "C -0.09 e and 12.7 Å³; O -1.25 e and 15.4 Å³", "elastic_dipole_eV": {"HSE06": [23.0, 19.0, 15.6, -1.3, -1.4, -1.6], "DD-r²SCAN": [22.7, 18.7, 14.8, -1.3, -1.4, -1.7], "r²SCAN": [22.9, 19.1, 12.2, -1.2, -1.2, -1.5]}, "relaxation_volume_Å3": {"HSE06": 24.2, "DD-r²SCAN": 22.5, "r²SCAN": 21.3}, "relaxation_volume_with_the_Fermi_level_at_the_conduction_band_Å3": {"HSE06": 21.7, "DD-r²SCAN": 21.1, "r²SCAN": 20.4}, "slopes_of_the_formation_energy": {"meV_per_%_of_biaxial_strain": {"(0 0 1)": {"HSE06": -231, "DD-r²SCAN": -228, "r²SCAN": -265}}, "meV_per_%_of_strain_under_uniaxial_stress": {"[1 0 0]": {"HSE06": -84, "DD-r²SCAN": -86, "r²SCAN": -91}, "[1 1 0]": {"HSE06": -6, "DD-r²SCAN": -9, "r²SCAN": -18}, "[0 1 0]": {"HSE06": -28, "DD-r²SCAN": -36, "r²SCAN": -43}}}}], "levels": [{"transition": "(+1/-3)", "above_the_valence_band_eV": {"HSE06": 4.06, "DD-r²SCAN": 4.5, "r²SCAN": 3.24}, "growth_of_its_distance_from_the_valence_band_meV_per_GPa": {"HSE06": 30, "DD-r²SCAN": 31, "r²SCAN": 28}, "growth_of_its_distance_from_the_conduction_band_meV_per_GPa": {"HSE06": -25, "DD-r²SCAN": -28, "r²SCAN": -26}}], "agreement_of_the_methods": "Each of the defect's volumes and slopes has 3 methods. Of the 13 that aren't close to zero, they agree on every sign, and their range is a median 30% of the largest size. They agree on the order of the charges' volumes.", "series_in_HSE06": {"hydrostatic_pressure": {"volume_change_%": [-1.5, 0.0, 1.5], "pressure_GPa": [1.81, 0.0, -1.7], "band_gap_eV": [5.284, 5.28, 5.272], "charge_+1": {"change_in_formation_energy_meV": [45, 0, -74], "the_same_at_the_conduction_band_meV": [49, 0, -81], "mean_distance_from_C_to_its_3_nearest_O_Å": [1.293, 1.293, 1.293]}, "charge_-3": {"change_in_formation_energy_meV": [249, 0, -274], "mean_distance_from_C_to_its_1_nearest_O_Å": [1.261, 1.264, 1.266]}, "(+1/-3)_above_the_valence_band_eV": [4.108, 4.057, 4.007]}, "biaxial_strain_on_(0 0 1)": {"strain_%": [-2.0, -1.0, 0.0, 1.0, 2.0], "stress_GPa": [-5.24, -2.52, 0.0, 2.3, 4.39], "volume_change_per_unit_strain": 0.79, "band_gap_eV": [5.377, 5.353, 5.28, 5.163, 5.05], "rise_of_the_valence_top_beyond_its_mean_slope_meV": [62, 15, 0, 29, 56], "charge_+1": {"change_in_formation_energy_meV": [-381, -169, 0, 140, 204], "the_same_at_the_conduction_band_meV": [-283, -95, 0, 23, -25], "mean_distance_from_C_to_its_3_nearest_O_Å": [1.292, 1.292, 1.293, 1.293, 1.293]}, "charge_-3": {"change_in_formation_energy_meV": [200, 169, 0, -338, -712], "mean_distance_from_C_to_its_1_nearest_O_Å": [1.262, 1.263, 1.264, 1.265, 1.266]}, "(+1/-3)_above_the_valence_band_eV": [4.202, 4.141, 4.057, 3.937, 3.828]}, "uniaxial_stress_along_[1 0 0]_unless_another_is_named": {"strain_%": [-1.0, 0.0, 1.0], "stress_GPa": [-0.83, 0.0, 0.81], "volume_change_per_unit_strain": 0.13, "band_gap_eV": [5.257, 5.28, 5.249], "rise_of_the_valence_top_beyond_its_mean_slope_meV": [35, 0, 14], "charge_+1": {"direction": ["[1 1 0]", null, "[1 0 0]"], "change_in_formation_energy_meV": [-12, 0, 14], "the_same_at_the_conduction_band_meV": [-35, 0, -17], "mean_distance_from_C_to_its_3_nearest_O_Å": [1.293, 1.293, 1.293]}, "charge_-3": {"direction": ["[1 1 0]", null, "[1 0 0]"], "change_in_formation_energy_meV": [-106, 0, -137], "mean_distance_from_C_to_its_1_nearest_O_Å": [1.264, 1.264, 1.263]}, "(+1/-3)_above_the_valence_band_eV": [4.033, 4.057, 4.019]}}, "run_times": ["HSE06 relaxation and search for lower states of the perfect supercell, in the DFT code (120 atoms): 48 s on one H200.", "HSE06 relaxation and search for lower states, in the DFT code, 2 runs (120 atoms): 31 to 33 s each on one H200.", "HSE06 relaxations and searches for lower states under strain of the perfect supercell, in the DFT code, 4 runs (120 atoms): 49 to 87 s each on one H200.", "HSE06 relaxations and searches for lower states under strain, in the DFT code, 2 runs (120 atoms): 181 to 184 s each on one H200.", "DD-r²SCAN relaxation and search for lower states of the perfect supercell, in the DFT code (120 atoms): 39 s on one H200.", "DD-r²SCAN relaxation and search for lower states, in the DFT code, 2 runs (120 atoms): 40 to 46 s each on one H200.", "r²SCAN relaxation and search for lower states of the perfect supercell, in the DFT code (120 atoms): 177 s on 8 vCPUs (AMD EPYC).", "r²SCAN relaxation and search for lower states, in the DFT code, 2 runs (120 atoms): 521 to 533 s each on 8 vCPUs (Intel Xeon)."]}